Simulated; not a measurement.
{"formula": "SnAs2", "space_group": "Pbam", "property": "orbital make-up of the electronic states", "method": {"name": "r²SCAN+rVV10, with Löwdin's projections of the states", "program": "our DFT code", "known_error": "In our tests on 61 crystals, our DFT code and VASP agreed within 0.05 eV on a centre and 1 point on a share nine times in ten, but another choice of orbitals often changes a share by 10 to 60% of itself, and typically moves a centre by 0.1 eV, or by 0.3 for an early metal's d and 0.7 for a metal's p."}, "notes": ["Our DFT code projects the states on free atoms' orbitals, made orthogonal by Löwdin's method, and our own script averages over energy, so counts and shares are approximate.", "A shell's centre is the mean energy of the middle 80% of its filled states, over all its element's atoms, and its marks are the means around their 10% and 90% points. Its count includes its share of the bonds, so a formally empty shell has one too.", "Energies are from the valence-band top, and states are counted down to −17 eV. A shell may have gaps between its marks, so its centre is a mean and needn't be a level. Weight in a distant band can pull a mark far out, and the centre too.", "The shares of the highest filled and the lowest empty state are means over any states that are degenerate with them. Those within 0.3 eV can differ, since a flatter band nearby can outweigh that state.", "The rest of the states lies in shells that aren't named, such as most elements' outer s, or in no orbital, as between the atoms.", "These states are calculated without spin–orbit coupling, which would split Sn 5p."], "caution": "The crystal's structure or ground state is in some doubt; see the notes after the results.", "values": {"filled_shells": {"Sn 5s": {"electrons_per_atom": 1.4, "centre_eV": -7.67, "lower_mark_eV": -12.2, "upper_mark_eV": -4.2}, "Sn 5p": {"electrons_per_atom": 2.3, "centre_eV": null, "lower_mark_eV": null, "upper_mark_eV": -1.2}, "As 4s": {"electrons_per_atom": 1.7, "centre_eV": -10.39, "lower_mark_eV": -12.8, "upper_mark_eV": -4.3}, "As 4p": {"electrons_per_atom": 3.4, "centre_eV": -2.87, "lower_mark_eV": -7.0, "upper_mark_eV": -1.0}}, "shares_within_0.3_eV_of_the_valence_band_top_percent": {"As 4p": 77, "Sn 5p": 12, "As 4s": 8, "Sn 5s": 1, "the rest": 2}, "shares_within_0.3_eV_of_the_conduction_band_bottom_percent": {"As 4p": 61, "As 4s": 18, "Sn 5s": 9, "Sn 5p": 8, "the rest": 4}, "shares_of_the_highest_filled_state_percent": {"As 4p": 78, "Sn 5p": 11, "As 4s": 8, "Sn 5s": 1, "the rest": 1}, "shares_of_the_lowest_empty_state_percent": {"As 4p": 60, "As 4s": 20, "Sn 5s": 13, "Sn 5p": 4, "the rest": 4}}, "structure": {"cell": {"a": 10.668, "b": 15.559, "c": 3.919}, "sites": [["Sn", "4g", 0.0706, 0.1328, 0], ["Sn", "4h", 0.2165, 0.771, 0.5], ["As", "4g", 0.1246, 0.297, 0], ["As", "4g", 0.2196, 0.5413, 0], ["As", "4h", 0.0783, 0.9112, 0.5], ["As", "4h", 0.1091, 0.6131, 0.5]], "relaxed_in": "r²SCAN+rVV10", "starting_structure": "a guess, made by putting other elements into another crystal's structure, and relaxing or resizing it with learned potentials"}, "ground_state": {"method": "r²SCAN+rVV10", "program": "our DFT code", "energy_above_hull_meV_per_atom": 18, "magnetic_order": "none"}, "notes_on_the_results": {"notes": ["Part of Sn 5p lies far down, among the s bands, which pull its lower mark down to −11.4 eV, and can pull its centre too, which comes out at −4.16 eV, so neither is given as a value.", "The remaining notes are on the crystal's structure and ground state.", "At its size, the gap in r²SCAN+rVV10 is typically 20 to 40% too narrow, by our tests, and can be under half the real one."]}, "run_times": {"this_property": ["Our DFT code, r²SCAN+rVV10 single point with density of states (24 atoms, 72 k-points, 336-point k-mesh for the density of states): 2.5 min on 16 vCPUs (Intel Xeon)."]}}